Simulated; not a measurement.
{"formula": "BaY2ZnS5", "space_group": "I4/mcm", "property": "effective masses", "method": {"name": "r²SCAN without spin–orbit coupling or phonons, as the bare bands' conductivity masses, averaged over each edge's carriers at 300 K", "program": "The DFT code and BoltzTraP2 26.3.1", "known_error": "In our tests against HSE06 with spin–orbit coupling, r²SCAN's mean masses were 8% off for the electrons of 12 semiconductors and 13% off for the holes of nine, which were mostly too light."}, "notes": ["A carrier's mass is the harmonic mean over directions.", "The distance to the next band is the least at one k-point, among the states within 0.1 eV of the edge.", "Coordinates of k are in the reciprocal axes of the conventional cell.", "The remaining notes are on the crystal's structure and ground state.", "The gap in r²SCAN is typically 20 to 30% too narrow, by our tests."], "structure": {"cell": {"a": 7.705, "c": 13.502}, "sites": [["Ba", "4a", 0, 0, 0.25], ["Y", "8h", 0.1617, 0.6617, 0], ["Zn", "4b", 0, 0.5, 0.25], ["S", "4c", 0, 0, 0], ["S", "16l", 0.1486, 0.6486, 0.3694]], "relaxed_in": "r²SCAN", "starting_structure": "a guess, made by putting other elements into another crystal's structure, and relaxing or resizing it with learned potentials"}, "values": {"electron_mass_mₑ": 0.53, "electron_masses_by_direction_mₑ": {"in the ab plane": 0.41, "along c": 1.4}, "electron_density_of_states_mass_mₑ": 0.57, "effective_density_of_conduction_states_at_300_K_per_cm3": 1.1e+19, "conduction_bottom_at": "zone-boundary point k = (0, 0, 1)", "distance_to_the_next_conduction_band_eV": 0.94, "hole_mass_mₑ": 0.81, "hole_masses_by_direction_mₑ": {"in the ab plane": 0.84, "along c": 0.76}, "hole_density_of_states_mass_mₑ": 0.77, "effective_density_of_valence_states_at_300_K_per_cm3": 1.7e+19, "valence_top_at": "zone-boundary point k = (0, 0, 1)", "distance_to_the_next_valence_band_eV": 0.58}, "ground_state": {"method": "r²SCAN", "program": "dft", "energy_above_hull_meV_per_atom": 83, "magnetic_order": "none"}, "run_times": {"this_property": ["r²SCAN single point with band energies, 2 runs (18 atoms, 3×3×3 k-mesh): 9 s (bands at 3 k-points) and 15 s (bands at 20 k-points) on 4 vCPUs (AMD EPYC).", "r²SCAN single point with band energies, 4 runs (18 atoms, 3×3×3 k-mesh): from 14 s (bands at 82 k-points) to 25 s (bands at 320 k-points) on 16 vCPUs (AMD EPYC), summing to 78 s.", "BoltzTraP2, band interpolation and Boltzmann transport (18 atoms, 4 bands, 175 irreducible k-points): 7 s on 4 vCPUs (AMD EPYC).", "Together these used 23 vCPU-minutes."]}}